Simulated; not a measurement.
{"material": "amorphous Si₅₂Ta₂₇Y₂₁ oxynitride with 30% N", "family": "silicate, aluminate and oxynitride glasses", "design": {"Al": 0, "Mg": 0, "Sr": 0, "La": 0, "Y": 21, "Sc": 0, "Ta": 27, "Ti": 0, "nitrogen": 30}, "nominal_atomic_percent": {"Si": 18.8, "Ta": 9.76, "Y": 7.59, "O": 44.69, "N": 19.15}, "method": "One small cell of this glass, which a learned potential quenched from the melt. r²SCAN in the DFT code relaxed the atoms without spin, in a cell whose volume the potential had set, and HSE06 was run on the result. A gap lies between a cell's highest filled and lowest empty levels at Γ, so tail and defect states count. The formation energy is from the elements' crystals and O₂ and N₂ molecules, with no correction. The quench is many orders of magnitude faster than any real melt's, and the glass has no hydrogen or pores, so a deposited film may be denser or lighter. This composition may crystallise, unmix or lose nitrogen when it is really melted.", "check_against_measurements": "None of these values has been checked against measurements.", "atoms_in_the_cell": {"N": 16, "O": 37, "Si": 16, "Ta": 8, "Y": 6}, "shows_crystalline_order": false, "formation_energy_ev_per_atom": -2.451, "r2scan_gap_ev": 3.043, "hse06_gap_ev": 3.966, "relaxation": {"converged": true, "steps": 11, "energy_change_ev": -0.336, "largest_force_left_ev_per_angstrom": 0.043}, "structure_from_the_learned_potential": {"cubic_cell_side_angstrom": 10.409, "positions_angstrom": {"N": [[0.307, 1.287, 2.215], [4.467, 4.218, 5.581], [4.238, 6.442, 7.414], [1.804, 7.335, 9.052], [4.329, 5.482, 2.011], [6.825, 3.273, 9.017], [10.099, 4.987, 2.437], [3.686, 8.664, 2.868], [2.692, 8.906, 6.35], [0.742, 10.163, 8.89], [8.461, 0.097, 0.322], [1.888, 1.398, 0.138], [2.221, 3.564, 2.024], [9.093, 7.68, 3.156], [0.292, 8.756, 0.629], [4.693, 10.037, 4.633]], "O": [[6.988, 5.615, 3.251], [5.101, 9.426, 7.437], [6.053, 2.638, 3.686], [9.381, 1.083, 4.975], [4.402, 6.983, 4.845], [5.078, 0.604, 2.06], [0.584, 3.166, 4.226], [2.728, 0.996, 2.872], [0.903, 9.516, 4.206], [2.206, 1.344, 5.511], [5.98, 0.374, 9.613], [5.191, 1.622, 6.076], [7.84, 5.985, 8.502], [1.907, 5.025, 7.56], [1.13, 2.451, 8.14], [4.518, 3.322, 0.34], [7.42, 0.449, 3.104], [6.663, 4.913, 0.755], [1.57, 7.006, 2.179], [3.189, 0.872, 8.086], [9.602, 7.916, 8.616], [8.992, 5.54, 5.189], [9.511, 2.27, 9.752], [7.14, 3.32, 5.851], [8.581, 7.081, 0.44], [4.337, 8.609, 9.633], [1.812, 5.31, 4.327], [8.172, 8.475, 5.804], [7.935, 0.704, 7.661], [6.458, 8.225, 3.824], [9.273, 3.775, 7.592], [0.362, 4.731, 9.543], [5.927, 7.399, 1.381], [6.97, 8.384, 9.176], [6.824, 2.334, 1.155], [2.803, 5.27, 10.272], [6.553, 5.857, 6.176]], "Si": [[3.486, 4.357, 1.115], [5.584, 2.994, 5.297], [1.862, 1.895, 1.715], [8.233, 7.352, 9.267], [1.711, 5.575, 9.043], [10.305, 3.335, 8.796], [4.878, 8.376, 4.105], [5.981, 5.854, 1.935], [5.668, 9.35, 8.979], [1.799, 1.086, 8.9], [3.964, 10.346, 3.063], [4.911, 5.819, 5.999], [6.367, 1.502, 2.516], [1.115, 4.376, 3.151], [6.136, 3.509, 0.174], [0.547, 8.524, 9.328]], "Ta": [[3.414, 7.972, 7.895], [10.359, 0.268, 0.47], [10.084, 6.864, 1.787], [7.495, 4.406, 7.534], [3.612, 0.214, 6.289], [0.626, 0.918, 4.185], [7.983, 7.046, 4.657], [7.695, 1.308, 9.354]], "Y": [[8.596, 3.929, 3.869], [1.977, 7.606, 4.31], [3.496, 7.38, 1.005], [7.494, 0.12, 5.57], [2.192, 3.72, 5.94], [7.519, 8.895, 1.791]]}}, "structure_relaxed_by_dft": {"cubic_cell_side_angstrom": 10.409, "positions_angstrom": {"N": [[0.319, 1.207, 2.244], [4.496, 4.276, 5.527], [4.208, 6.507, 7.338], [1.788, 7.284, 8.997], [4.306, 5.514, 2.009], [6.791, 3.307, 8.98], [10.096, 4.984, 2.465], [3.712, 8.71, 2.81], [2.718, 8.934, 6.326], [0.785, 10.11, 8.935], [8.497, 0.007, 0.275], [1.857, 1.357, 0.155], [2.209, 3.562, 2.026], [9.065, 7.662, 3.159], [0.298, 8.653, 0.628], [4.705, 10.064, 4.611]], "O": [[6.973, 5.626, 3.278], [5.108, 9.448, 7.432], [6.12, 2.68, 3.657], [9.358, 1.068, 4.989], [4.383, 7.034, 4.773], [5.076, 0.657, 2.05], [0.593, 3.143, 4.221], [2.74, 1.038, 2.898], [0.88, 9.506, 4.212], [2.22, 1.318, 5.499], [5.974, 0.37, 9.632], [5.182, 1.688, 6.031], [7.769, 5.987, 8.531], [1.996, 4.912, 7.584], [1.074, 2.404, 8.156], [4.529, 3.334, 0.377], [7.425, 0.457, 3.09], [6.655, 4.897, 0.808], [1.531, 7.012, 2.199], [3.181, 0.899, 8.073], [9.571, 7.886, 8.617], [8.971, 5.546, 5.223], [9.438, 2.313, 9.77], [7.139, 3.41, 5.848], [8.549, 7.082, 0.459], [4.333, 8.607, 9.631], [1.835, 5.305, 4.322], [8.219, 8.461, 5.844], [7.93, 0.685, 7.702], [6.488, 8.28, 3.883], [9.27, 3.799, 7.613], [0.389, 4.701, 9.546], [5.933, 7.408, 1.429], [6.946, 8.379, 9.18], [6.851, 2.308, 1.098], [2.814, 5.261, 10.278], [6.542, 6.01, 6.091]], "Si": [[3.475, 4.36, 1.137], [5.614, 3.041, 5.273], [1.842, 1.889, 1.719], [8.204, 7.355, 9.286], [1.745, 5.523, 9.031], [10.29, 3.313, 8.825], [4.89, 8.424, 4.057], [5.966, 5.858, 1.965], [5.652, 9.353, 8.98], [1.803, 1.069, 8.909], [3.971, 10.395, 3.052], [4.91, 5.883, 5.923], [6.381, 1.516, 2.496], [1.115, 4.361, 3.168], [6.137, 3.523, 0.161], [0.538, 8.466, 9.306]], "Ta": [[3.39, 8.011, 7.883], [0.018, 0.14, 0.499], [10.059, 6.835, 1.801], [7.51, 4.409, 7.557], [3.635, 0.223, 6.288], [0.61, 0.894, 4.204], [7.938, 7.031, 4.722], [7.723, 1.24, 9.417]], "Y": [[8.584, 3.953, 3.877], [2.018, 7.614, 4.264], [3.487, 7.384, 0.98], [7.477, 0.074, 5.579], [2.25, 3.703, 5.908], [7.533, 8.881, 1.81]]}}, "run_times": ["a learned potential's quench at 7 K/ps in LAMMPS, 4 melts to a run, 4 runs (398 to 401 atoms): 4,057 to 4,142 s each on 4 vCPUs (AMD EPYC).", "a learned potential's quench of 6 small cells in LAMMPS (83 atoms): 246 s on 4 vCPUs (AMD EPYC).", "r²SCAN relaxation, 6 runs (80 to 83 atoms): 44 to 169 s each on 16 vCPUs (AMD EPYC, Intel Xeon).", "r²SCAN single point, 6 runs (80 to 83 atoms): 6 to 11 s each on 16 vCPUs (AMD EPYC, Intel Xeon).", "HSE06 single point, 6 runs (80 to 83 atoms): 14 to 25 s each on 16 vCPUs (AMD EPYC, Intel Xeon)."]}